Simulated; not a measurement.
{"formula": "KTlSeO3", "space_group": "P-3m1", "property": "Bader charges", "method": {"name": "r²SCAN, with Bader's analysis of the density", "program": "our DFT code", "known_error": "In our tests on over 100 crystals, our DFT code's and VASP's mean charges of an element differed by 0.01 e in the median, and by about 0.3 e at most, in perchlorates, where our DFT code's match a calculation with all the electrons."}, "notes": ["A Bader charge is not an oxidation state: in a salt it's usually smaller, and in an alloy it also counts how the atoms share the space.", "Our own script averages the atoms' charges, and gives any maximum of the density on a bond between two like atoms of a non-metal or metalloid to those atoms.", "The values leave out spin–orbit coupling.", "The remaining notes are on the crystal's structure and ground state.", "The gap in r²SCAN is typically 20 to 30% too narrow, by our tests.", "With spin–orbit coupling a gap in r²SCAN is usually too narrow, so it needn't be nearer the real one than the gap without."], "values": {"mean_charges_e": {"K": 0.87, "Tl": 0.76, "Se": 1.96, "O": -1.19}, "mean_basin_volumes_Å3": {"K": 18.6, "Tl": 30.1, "Se": 18.5, "O": 16.7}}, "structure": {"cell": {"a": 6.178, "c": 7.095}, "sites": [["K", "1a", 0, 0, 0], ["K", "1b", 0, 0, 0.5], ["Tl", "2d", "1/3", "2/3", 0.1437], ["Se", "2d", "1/3", "2/3", 0.6643], ["O", "6i", 0.1904, 0.8096, 0.7674]], "relaxed_in": "r²SCAN", "starting_structure": "a guess, made by putting other elements into another crystal's structure, and relaxing or resizing it with learned potentials"}, "ground_state": {"method": "r²SCAN", "program": "our DFT code", "energy_above_hull_meV_per_atom": 6, "magnetic_order": "none"}, "run_times": {"this_property": ["Our DFT code, r²SCAN single point with Bader charges (12 atoms, 180 k-points): 17 s on 4 vCPUs (Intel Xeon)."]}}